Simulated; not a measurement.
{"material": "Pnma IrGe(001) on I4₁/a CaMoO₄(001)", "family": "metals on semiconductors and insulators", "design": {"substrate": "CaMoO4", "film": "IrGe", "fit": 1}, "method": "One abrupt interface between two stoichiometric slabs in vacuum, at 0 K, with the film strained to the substrate. Indices are on the axes of each space group's standard setting. Each crystal was relaxed beforehand in r²SCAN+rVV10 in VASP. The learned potential PET-MAD ranked its faces and endings, and with D3 chose the arrangement, and but for magnetic metals and some other magnets set the film's thinning and inner displacements and each slab's far face, which DFT holds as they are. r²SCAN+rVV10 in our DFT code (PAW, 480 eV, dipole correction) relaxed up to 6 Å on each side of the interface, and the same atoms of each slab alone, for up to three pairs of endings. The values are those of the pair with the highest work of separation less the cost of its two cuts, which is the potential's less what the bare slabs gain in DFT. Band edges are those of the unstrained bulk crystals in HSE06, plus any spin–orbit shift from r²SCAN in VASP, lined up by the atoms' potentials in each slab's middle, and followed to the interface along any field there.", "check_against_measurements": {"summary": "The barriers were compared with published measurements on 249 pairs, whatever face was measured and with a pair's two barriers related by its measured gap, and were 0.45 eV off for electrons and 0.53 for holes (root mean square), with the largest misses on wide gaps. Their differences between two substrates under one metal beat predicting none, though for electrons only narrowly without the gaps of over 5 eV, but those between two metals on one substrate didn't: they were 0.44 eV off against 0.38, though 70% of those measured at 0.2 eV or more had the right sign. The works were compared with those of 62 pairs, mostly from liquid drops on ceramics or glass and then raised by 28% (the median by which the solid metals' calculated surface energies exceed their liquids' measured surface tensions), and were 0.76 J/m² too high on average, most of all on nitrides, SiC and diamond, and their differences were worse than predicting none (1.04 against 0.54 J/m²). The dipole is unchecked. Where two metals' barriers were calculated to differ by 0.65 eV or more, the measured difference was typically a third of that, so a ranking of metals is the calculation's, and may not hold in real contacts. The 25 electron barriers that were calculated at 0.6 eV or less, with 1.5 eV or more for holes, were 0.5 eV too low on average. About a fifth of the library was added after this comparison: most of its magnets, ordered alloys and semimetals, every crystal of over 24 atoms, and those with Pr, Nd or a noble gas. Eleven electron barriers with those metals, seven of them Cr's, were then 0.77 eV off, or 0.43 without Cr on BN, which was 2.2 eV too low. Three more were stopped unfinished.", "properties": {"electron barrier": {"bar": "missed, with an error in a change of substrate of 0.63 eV, against a bar of 0.40 and 1.31 for predicting no change", "least_change_taken_as_resolved": "0.65 eV"}, "hole barrier": {"bar": "missed, with an error in a change of substrate of 0.80 eV, against a bar of 0.40 and 1.71 for predicting no change", "least_change_taken_as_resolved": "0.8 eV"}}, "failed": {"a barrier's change between two metals on one substrate": "an error of 0.44 eV, against a bar of 0.40 and 0.38 for predicting no change", "work of separation": "an error in a change of 1.04 J/m², against a bar of 0.45 and 0.54 for predicting no change"}}, "known_limit": "Against measurements of liquid metals on crystals with a gap, this method's works of separation did worse than predicting no change. They are those of ideal, clean faces, and can be many times the measured ones, above all on diamond, SiC and nitrides. Our DFT code often warns that a k-mesh, which is shifted off Γ, lacks the crystal's symmetry. For 107 bulk crystals with that warning, the HSE06 gaps were within 0.1 eV of VASP's. Its effect on the slabs is untested.", "warnings": ["Nothing tests how far the two crystals would react in time, or whether this interface could be grown. Other faces, endings or oxygen contents can give very different values."], "substrate": {"formula": "CaMoO4", "space_group": "I4_1/a", "lattice_lengths_A": [5.209, 5.209, 11.305], "face": "(001)", "cells_in_the_ending": 1, "outer_planes_before_relaxing": "O₂, CaMo at 1.0 Å, O₂ at 1.9 Å, O₂ at 2.8 Å", "on_the_relaxed_bare_face": "each element's outermost atom lies at a depth of 0.0 Å for O, 1.0 Å for Mo and 1.0 Å for Ca", "hse06_gap_eV": 4.82, "r2scan_rvv10_gap_without_spin_orbit_coupling_eV": 3.75, "spin_orbit_coupling_included": true, "bare_ionisation_energy_eV": 8.53, "bare_electron_affinity_eV": 3.71}, "film": {"formula": "IrGe", "space_group": "Pnma", "lattice_lengths_A": [5.56, 3.551, 6.255], "face": "(001)", "cells_in_the_ending": 1, "outer_planes_before_relaxing": "Ge, Ir at 0.8 Å, Ir at 1.3 Å, Ge at 2.2 Å", "on_the_relaxed_bare_face": "each element's outermost atom lies at a depth of 0.0 Å for Ge and 0.7 Å for Ir", "note": "The lattice lengths are the unstrained crystal's, and the bare levels the strained film's.", "bare_work_function_eV": 4.78}, "fit": "4 cells of IrGe(001) on 3 of CaMoO₄(001), with [010] along [110], in 81.4 Å² and 190 atoms; the film is strained by +3.7% and −0.6% in the plane and −1.6% along its normal", "values": {"electron_barrier_eV": 0.6, "hole_barrier_eV": 4.22, "work_of_separation_J_per_m2": 0.55, "shortest_distance_across_A": 1.94, "interface_dipole_eV": 0.46}, "standard_errors": {}, "definitions": {"electron_barrier_eV": "The substrate's conduction edge less the Fermi level.", "hole_barrier_eV": "The Fermi level less the substrate's valence edge.", "work_of_separation_J_per_m2": "The energy to part the interface into two relaxed slabs, with the film still strained.", "shortest_distance_across_A": "The shortest distance between an atom of the substrate and one of the film.", "interface_dipole_eV": "How far joining raises the film's levels against the substrate's, from where a common vacuum level puts them."}, "search": ["the learned potential PET-MAD, with D3's dispersion, relaxed 32 placings, and has a work of separation of 0.64 J/m² for this one", "CaMoO₄ ends, before relaxing and in one cell of its face, in O₂, CaMo at 1.0 Å, O₂ at 1.9 Å, O₂ at 2.8 Å", "IrGe ends, before relaxing and in one cell of its face, in Ge, Ir at 0.8 Å, Ir at 1.3 Å, Ge at 2.2 Å"], "other_endings": [], "bonding": "shortest distance across 1.94 Å (Ge–O, the film's atom first); contacts within 1.17 times their covalent radii and 0.7 Å of both atoms' shortest: Ge–O 3.7 per nm² at 1.94–2.05 Å, Ir–Ca 2.5 per nm² at 3.38–3.61 Å", "structure": {"cell_A": [[5.209, 5.209, 0.0], [-10.418, 5.209, 0.0], [0.0, 0.0, 44.8]], "symbols": "O O Ca Mo O O O O Ca Mo O O O O Ca Mo O O O O Ca Mo O O O O Ca Mo O O O O Ca Mo O O O O Ca Mo O O O O Ca Mo O O O O Ca Mo O O O O Ca Mo O O O O Ca Mo O O O O Ca Mo O O O O Ca Mo O O O O Ca Mo O O O O Ca Mo O O O O Ca Mo O O O O Ca Mo O O O O Ca Mo O O O O Ca Mo O O O O Ca Mo O O O O Ca Mo O O Ge Ir Ir Ge Ge Ir Ir Ge Ge Ir Ir Ge Ge Ir Ir Ge Ge Ir Ir Ge Ge Ir Ir Ge Ge Ir Ir Ge Ge Ir Ir Ge Ge Ir Ir Ge Ge Ir Ir Ge Ge Ir Ir Ge Ge Ir Ir Ge Ge Ir Ir Ge Ge Ir Ir Ge Ge Ir Ir Ge Ge Ir Ir Ge", "substrate_atoms": 126, "positions_from_the_learned_potential_A": [[-4.33, 9.27, 6.63], [-0.88, 6.37, 6.63], [-2.61, 7.81, 7.66], [-5.21, 5.21, 7.6], [-6.5, 4.32, 8.5], [-3.93, 6.1, 8.51], [-3.95, 8.66, 9.44], [-1.25, 6.97, 9.44], [-2.61, 5.21, 10.38], [-5.21, 7.81, 10.38], [-6.01, 3.85, 11.35], [-4.41, 6.57, 11.36], [-1.81, 6.55, 12.26], [-3.4, 9.08, 12.26], [-5.21, 5.21, 13.23], [-2.6, 7.81, 13.23], [-3.87, 7.01, 14.2], [-6.55, 3.4, 14.2], [-1.34, 6.01, 15.09], [-3.87, 9.62, 15.09], [-5.21, 7.81, 16.06], [-2.6, 5.21, 16.06], [-3.4, 6.47, 17.03], [-7.01, 3.95, 17.03], [-4.41, 9.16, 17.92], [-0.8, 6.47, 17.92], [-2.6, 7.81, 18.88], [-5.21, 5.21, 18.88], [-6.47, 4.41, 19.85], [-3.95, 6.01, 19.85], [-3.95, 8.62, 20.83], [-1.21, 6.99, 20.77], [-2.62, 5.24, 21.66], [-5.21, 7.81, 21.77], [-6.08, 3.86, 22.66], [-4.35, 6.61, 22.76], [-1.7, 6.53, 23.53], [-3.43, 9.16, 23.73], [-5.13, 5.31, 24.59], [-2.44, 7.87, 24.48], [-3.5, 7.01, 25.63], [-6.35, 3.44, 25.34], [0.88, 4.06, 6.63], [-6.09, 6.37, 6.63], [2.6, 2.6, 7.66], [-0.0, 0.0, 7.6], [3.92, 4.32, 8.5], [-9.14, 6.1, 8.51], [1.26, 3.45, 9.44], [-6.46, 6.97, 9.44], [-7.82, 5.21, 10.38], [-0.0, 2.6, 10.38], [-6.01, 9.06, 11.35], [0.8, 1.36, 11.36], [-7.01, 6.55, 12.26], [1.81, 3.87, 12.26], [0.0, 0.0, 13.23], [2.6, 2.6, 13.23], [1.34, 1.81, 14.2], [-6.55, 8.61, 14.2], [-6.55, 6.01, 15.09], [1.34, 4.41, 15.09], [0.0, 2.6, 16.06], [-7.81, 5.21, 16.06], [-8.61, 6.47, 17.03], [3.4, 3.95, 17.03], [0.8, 3.95, 17.92], [-6.01, 6.47, 17.92], [2.6, 2.6, 18.88], [0.0, 0.0, 18.88], [3.95, 4.41, 19.85], [-9.16, 6.01, 19.85], [1.25, 3.42, 20.8], [-6.46, 7.01, 20.8], [-7.82, 5.2, 21.68], [-0.01, 2.59, 21.72], [-6.06, 9.05, 22.75], [0.85, 1.39, 22.72], [-6.94, 6.47, 23.57], [1.77, 3.96, 23.63], [-10.41, 5.21, 24.59], [-7.8, 7.8, 24.4], [1.43, 1.82, 25.4], [-6.5, 8.49, 25.49], [-4.33, 4.06, 6.63], [-0.88, 1.16, 6.63], [-2.61, 2.6, 7.66], [-0.0, 5.21, 7.6], [-1.29, 4.32, 8.5], [1.28, 6.1, 8.51], [-3.95, 3.45, 9.44], [-1.25, 1.76, 9.44], [2.6, 5.21, 10.38], [-0.0, 7.81, 10.38], [-0.8, 3.85, 11.35], [0.8, 6.57, 11.36], [-1.81, 1.34, 12.26], [-3.4, 3.87, 12.26], [0.0, 5.21, 13.23], [-2.6, 2.6, 13.23], [1.34, 7.01, 14.2], [-1.34, 3.4, 14.2], [-1.34, 0.8, 15.09], [-3.87, 4.41, 15.09], [-5.21, 2.6, 16.06], [2.6, 5.21, 16.06], [1.81, 6.47, 17.03], [-1.81, 3.95, 17.03], [-4.41, 3.95, 17.92], [-0.8, 1.26, 17.92], [-2.6, 2.6, 18.88], [0.0, 5.21, 18.88], [-1.26, 4.41, 19.85], [1.26, 6.01, 19.85], [-3.96, 3.43, 20.76], [-1.26, 1.78, 20.78], [2.61, 5.2, 21.67], [-5.2, 2.63, 21.73], [-0.9, 3.8, 22.71], [0.94, 6.65, 22.74], [-1.74, 1.27, 23.67], [-3.55, 3.94, 23.51], [-0.07, 5.14, 24.45], [-2.78, 2.55, 24.32], [1.21, 6.96, 25.39], [-1.67, 3.51, 25.43], [-4.68, 4.31, 38.17], [-7.14, 4.17, 37.53], [0.03, 7.42, 37.1], [-2.72, 2.35, 36.36], [-6.41, 3.43, 35.29], [-3.92, 3.54, 34.57], [-1.97, 1.6, 34.03], [0.72, 6.71, 33.27], [-4.66, 4.3, 32.23], [-7.2, 4.18, 31.39], [-0.04, 7.48, 30.92], [-2.78, 2.41, 30.29], [-6.42, 3.37, 28.95], [-3.86, 3.7, 28.4], [-2.11, 1.51, 28.14], [0.73, 6.82, 27.37], [-0.78, 0.4, 38.17], [1.97, 5.47, 37.53], [-6.48, 8.72, 37.1], [-4.02, 8.86, 36.36], [2.7, 4.73, 35.29], [-5.23, 10.06, 34.57], [-3.27, 8.11, 34.03], [-5.79, 8.02, 33.27], [-0.75, 0.39, 32.23], [1.93, 5.49, 31.43], [-6.48, 8.75, 31.0], [-4.0, 8.84, 30.08], [2.87, 4.51, 29.09], [-5.15, 10.22, 28.32], [-3.51, 7.99, 27.76], [-5.99, 8.11, 27.37], [-2.08, 6.91, 38.17], [-4.54, 6.78, 37.53], [-2.58, 4.81, 37.1], [-0.11, 4.95, 36.36], [-3.81, 6.04, 35.29], [-1.32, 6.15, 34.57], [0.64, 4.2, 34.03], [-1.89, 4.11, 33.27], [-2.05, 6.9, 32.23], [-4.55, 6.82, 31.46], [-2.59, 4.86, 30.97], [-0.17, 5.04, 30.2], [-3.76, 6.06, 29.21], [-1.42, 6.12, 28.29], [0.71, 4.38, 28.0], [-1.65, 3.82, 27.36], [1.83, 3.01, 38.17], [-0.63, 2.87, 37.53], [-9.09, 6.11, 37.1], [-6.62, 6.26, 36.36], [0.1, 2.13, 35.29], [-7.83, 7.45, 34.57], [-5.88, 5.5, 34.03], [-8.4, 5.41, 33.27], [1.85, 3.0, 32.23], [-0.64, 2.92, 31.43], [-9.14, 6.15, 30.97], [-6.64, 6.26, 30.24], [0.03, 2.21, 29.13], [-8.01, 7.32, 28.47], [-5.82, 5.6, 27.96], [-8.13, 5.14, 27.33]], "relaxed_positions_A": [[-4.33, 9.27, 6.63], [-0.88, 6.37, 6.63], [-2.61, 7.81, 7.66], [-5.21, 5.21, 7.6], [-6.5, 4.32, 8.5], [-3.93, 6.1, 8.51], [-3.95, 8.66, 9.44], [-1.25, 6.97, 9.44], [-2.61, 5.21, 10.38], [-5.21, 7.81, 10.38], [-6.01, 3.85, 11.35], [-4.41, 6.57, 11.36], [-1.81, 6.55, 12.26], [-3.4, 9.08, 12.26], [-5.21, 5.21, 13.23], [-2.6, 7.81, 13.23], [-3.87, 7.01, 14.2], [-6.55, 3.4, 14.2], [-1.34, 6.01, 15.09], [-3.87, 9.62, 15.09], [-5.21, 7.81, 16.06], [-2.6, 5.21, 16.06], [-3.4, 6.47, 17.03], [-7.01, 3.95, 17.03], [-4.41, 9.16, 17.92], [-0.8, 6.47, 17.92], [-2.6, 7.81, 18.88], [-5.21, 5.21, 18.88], [-6.47, 4.41, 19.85], [-3.95, 6.01, 19.85], [-3.97, 8.62, 20.78], [-1.21, 6.99, 20.72], [-2.62, 5.21, 21.7], [-5.21, 7.81, 21.75], [-6.07, 3.85, 22.63], [-4.35, 6.59, 22.72], [-1.66, 6.53, 23.43], [-3.46, 9.14, 23.62], [-5.13, 5.27, 24.62], [-2.47, 7.84, 24.39], [-3.52, 6.94, 25.49], [-6.42, 3.4, 25.29], [0.88, 4.06, 6.63], [-6.09, 6.37, 6.63], [2.6, 2.6, 7.66], [-0.0, 0.0, 7.6], [3.92, 4.32, 8.5], [-9.14, 6.1, 8.51], [1.26, 3.45, 9.44], [-6.46, 6.97, 9.44], [-7.82, 5.21, 10.38], [0.0, 2.6, 10.38], [-6.01, 9.06, 11.35], [0.8, 1.36, 11.36], [-7.01, 6.55, 12.26], [1.81, 3.87, 12.26], [0.0, 0.0, 13.23], [2.6, 2.6, 13.23], [1.34, 1.81, 14.2], [-6.55, 8.61, 14.2], [-6.55, 6.01, 15.09], [1.34, 4.41, 15.09], [0.0, 2.6, 16.06], [-7.81, 5.21, 16.06], [-8.61, 6.47, 17.03], [3.4, 3.95, 17.03], [0.8, 3.95, 17.92], [-6.01, 6.47, 17.92], [2.6, 2.6, 18.88], [0.0, 0.0, 18.88], [3.95, 4.41, 19.85], [-9.16, 6.01, 19.85], [1.25, 3.42, 20.74], [-6.45, 7.01, 20.76], [-7.82, 5.2, 21.72], [0.0, 2.6, 21.7], [-6.07, 9.03, 22.73], [0.85, 1.38, 22.68], [-6.92, 6.48, 23.53], [1.75, 3.96, 23.56], [-10.39, 5.22, 24.61], [-7.77, 7.82, 24.36], [1.46, 1.84, 25.37], [-6.51, 8.54, 25.47], [-4.33, 4.06, 6.63], [-0.88, 1.16, 6.63], [-2.61, 2.6, 7.66], [-0.0, 5.21, 7.6], [-1.29, 4.32, 8.5], [1.28, 6.1, 8.51], [-3.95, 3.45, 9.44], [-1.25, 1.76, 9.44], [2.6, 5.21, 10.38], [0.0, 7.81, 10.38], [-0.8, 3.85, 11.35], [0.8, 6.57, 11.36], [-1.81, 1.34, 12.26], [-3.4, 3.87, 12.26], [0.0, 5.21, 13.23], [-2.6, 2.6, 13.23], [1.34, 7.01, 14.2], [-1.34, 3.4, 14.2], [-1.34, 0.8, 15.09], [-3.87, 4.41, 15.09], [-5.21, 2.6, 16.06], [2.6, 5.21, 16.06], [1.81, 6.47, 17.03], [-1.81, 3.95, 17.03], [-4.41, 3.95, 17.92], [-0.8, 1.26, 17.92], [-2.6, 2.6, 18.88], [0.0, 5.21, 18.88], [-1.26, 4.41, 19.85], [1.26, 6.01, 19.85], [-3.98, 3.42, 20.72], [-1.25, 1.78, 20.75], [2.63, 5.21, 21.72], [-5.2, 2.61, 21.71], [-0.87, 3.8, 22.68], [0.95, 6.63, 22.69], [-1.72, 1.24, 23.67], [-3.54, 3.94, 23.5], [-0.06, 5.15, 24.45], [-2.75, 2.56, 24.34], [1.16, 6.98, 25.35], [-1.62, 3.55, 25.43], [-4.71, 4.33, 38.13], [-7.17, 4.19, 37.48], [-0.01, 7.44, 37.06], [-2.75, 2.37, 36.32], [-6.44, 3.45, 35.25], [-3.96, 3.57, 34.52], [-2.0, 1.62, 33.99], [0.69, 6.74, 33.23], [-4.69, 4.32, 32.19], [-7.22, 4.2, 31.34], [-0.07, 7.52, 30.88], [-2.82, 2.45, 30.23], [-6.47, 3.39, 28.95], [-3.85, 3.79, 28.32], [-2.21, 1.49, 28.1], [0.66, 6.89, 27.33], [-0.81, 0.43, 38.13], [1.94, 5.5, 37.48], [-6.52, 8.74, 37.06], [-4.05, 8.88, 36.32], [2.67, 4.76, 35.25], [-5.26, 10.08, 34.52], [-3.3, 8.13, 33.99], [-5.82, 8.04, 33.23], [-0.78, 0.41, 32.19], [1.89, 5.53, 31.37], [-6.56, 8.81, 30.96], [-4.05, 8.89, 30.05], [2.96, 4.44, 28.92], [-5.13, 10.29, 28.22], [-3.52, 8.02, 27.75], [-5.98, 8.11, 27.35], [-2.11, 6.94, 38.13], [-4.57, 6.8, 37.48], [-2.61, 4.83, 37.06], [-0.15, 4.98, 36.32], [-3.84, 6.06, 35.25], [-1.35, 6.17, 34.52], [0.6, 4.22, 33.99], [-1.92, 4.13, 33.23], [-2.09, 6.93, 32.19], [-4.61, 6.85, 31.41], [-2.64, 4.88, 30.94], [-0.23, 5.08, 30.18], [-3.79, 6.11, 29.19], [-1.48, 6.14, 28.26], [0.7, 4.46, 28.02], [-1.57, 3.75, 27.35], [1.8, 3.03, 38.13], [-0.66, 2.89, 37.48], [-9.12, 6.14, 37.06], [-6.66, 6.28, 36.32], [0.07, 2.15, 35.25], [-7.86, 7.47, 34.52], [-5.91, 5.53, 33.99], [-8.43, 5.43, 33.23], [1.82, 3.02, 32.19], [-0.67, 2.94, 31.37], [-9.19, 6.18, 30.92], [-6.68, 6.29, 30.18], [-0.01, 2.23, 29.05], [-8.07, 7.3, 28.4], [-5.82, 5.56, 27.93], [-8.11, 5.14, 27.24]], "largest_force_eV_per_A": 0.033}, "run_times": ["structure search with the learned potential PET-MAD and D3 (190 atoms): 537 s on 16 vCPUs (AMD EPYC).", "r²SCAN+rVV10 potentials and edges of a bulk crystal in our DFT code (12 atoms): 6 s on 16 vCPUs (AMD EPYC).", "HSE06 band edges of a bulk crystal in our DFT code (12 atoms): 10 s on 16 vCPUs (AMD EPYC).", "r²SCAN+rVV10 relaxation of a slab in our DFT code, 3 runs (64 to 190 atoms): 55 to 826 s each on 16 vCPUs (Intel Xeon).", "r²SCAN+rVV10 single point of a slab in our DFT code (190 atoms): 362 s on 60 vCPUs (AMD EPYC).", "r²SCAN+rVV10 single point of a slab in our DFT code, 2 runs (64 to 126 atoms): 132 to 324 s each on 16 vCPUs (Intel Xeon)."]}